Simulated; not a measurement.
{"material": "amorphous Ge₂₂Sb₁₅Te₃₃.₄Se₂₉.₆", "family": "chalcogenide glasses", "design": {"Ge": 22, "As": 0, "Sb": 15, "Si": 0, "Ga": 0, "chalcogens": {"Te": 53, "Se": 47}}, "nominal_atomic_percent": {"Ge": 22, "Sb": 15, "Te": 33.39, "Se": 29.61}, "method": "One small cell of this glass, which a learned potential quenched from the melt. r²SCAN-D3 in the DFT code relaxed the atoms without spin, in a cell whose volume the potential had set, and HSE06 was run on the result. A gap lies between a cell's highest filled and lowest empty levels at Γ. The gap without tail states leaves about four orbitals per hundred atoms out of each band. The formation energy is from the elements' crystals, with no correction. The quench is many orders of magnitude faster than any real melt's, and the glass has no hydrogen or pores, so a deposited film may be denser or lighter. This composition may crystallise or unmix when it is really melted. In tests r²SCAN-D3 lowered the potential's resting cells by 20 to 75 meV/atom, so the potential's structures are approximate.", "check_against_measurements": "None of these values has been checked against measurements.", "atoms_in_the_cell": {"Ge": 18, "Sb": 12, "Se": 24, "Te": 27}, "shows_crystalline_order": false, "formation_energy_ev_per_atom": -0.076, "r2scan_gap_ev": 0.849, "r2scan_gap_without_tail_states_ev": 1.186, "hse06_gap_ev": 1.178, "hse06_gap_without_tail_states_ev": 1.571, "relaxation": {"converged": true, "steps": 21, "energy_change_ev": -2.268, "largest_force_left_ev_per_angstrom": 0.043}, "structure_from_the_learned_potential": {"cubic_cell_side_angstrom": 13.851, "positions_angstrom": {"Ge": [[9.03, 8.41, 8.871], [6.32, 5.155, 3.741], [9.321, 5.928, 1.41], [12.012, 7.281, 12.814], [3.038, 9.834, 0.315], [9.418, 3.133, 4.033], [13.301, 2.82, 9.802], [6.985, 9.134, 5.436], [9.173, 0.276, 13.597], [6.002, 2.155, 5.922], [11.558, 1.316, 11.945], [1.379, 10.972, 1.813], [6.521, 0.339, 10.574], [8.297, 6.536, 12.022], [12.736, 10.779, 4.938], [11.552, 7.005, 6.882], [3.04, 4.125, 10.506], [4.281, 7.121, 12.276]], "Sb": [[1.169, 0.656, 1.994], [4.936, 13.549, 1.267], [3.19, 0.969, 7.83], [2.735, 12.061, 10.88], [11.737, 1.087, 6.47], [13.262, 5.645, 4.348], [0.538, 4.126, 13.306], [2.255, 11.13, 7.188], [6.155, 6.026, 8.763], [6.63, 9.238, 1.867], [8.237, 12.928, 7.938], [10.837, 13.223, 2.898]], "Se": [[7.73, 1.476, 8.875], [8.804, 12.514, 1.394], [8.872, 9.694, 6.849], [4.061, 0.583, 10.373], [3.748, 6.46, 9.824], [4.341, 3.239, 7.409], [10.375, 5.336, 12.954], [7.136, 6.464, 0.3], [10.969, 2.842, 10.21], [10.563, 10.899, 4.034], [6.871, 8.317, 9.87], [0.088, 2.184, 7.623], [7.285, 11.971, 10.219], [8.328, 3.593, 1.975], [2.908, 0.775, 0.041], [13.365, 5.495, 6.982], [2.253, 8.563, 12.326], [13.582, 12.39, 0.911], [0.878, 12.347, 9.02], [10.968, 6.862, 4.588], [10.326, 13.161, 11.746], [7.777, 7.657, 3.72], [9.918, 6.248, 8.456], [10.883, 1.882, 0.295]], "Te": [[10.655, 9.672, 10.457], [4.719, 8.223, 6.436], [13.748, 6.434, 0.904], [11.1, 12.959, 8.389], [10.705, 8.874, 0.764], [1.173, 8.556, 7.58], [0.433, 9.204, 3.511], [12.413, 9.513, 7.41], [7.14, 4.376, 10.796], [2.914, 12.588, 3.314], [5.129, 11.252, 13.343], [7.912, 4.403, 5.855], [4.933, 2.489, 3.319], [0.283, 1.083, 11.616], [12.109, 3.11, 3.742], [3.953, 6.012, 4.974], [6.871, 1.376, 12.983], [5.215, 13.347, 6.445], [4.249, 10.532, 9.09], [6.415, 11.206, 3.975], [2.284, 3.103, 3.614], [4.027, 8.187, 2.105], [13.675, 13.256, 5.163], [8.939, 9.591, 12.663], [0.395, 5.17, 10.599], [3.37, 4.595, 13.225], [8.939, 0.6, 4.716]]}}, "structure_relaxed_by_dft": {"cubic_cell_side_angstrom": 13.851, "positions_angstrom": {"Ge": [[8.911, 8.522, 8.729], [6.439, 5.085, 3.862], [9.038, 5.279, 1.491], [11.138, 6.897, 12.748], [2.935, 9.684, 0.367], [9.444, 2.874, 4.158], [13.638, 3.112, 9.558], [6.826, 9.373, 5.292], [9.685, 0.271, 13.534], [6.056, 1.993, 6.169], [11.869, 1.323, 11.597], [1.29, 10.86, 1.843], [6.78, 0.3, 10.72], [7.681, 6.384, 12.398], [12.966, 10.718, 4.963], [11.51, 7.08, 6.55], [3.65, 4.151, 10.759], [4.025, 7.45, 12.076]], "Sb": [[1.422, 0.901, 2.146], [4.968, 13.421, 1.331], [2.97, 1.564, 8.403], [2.866, 12.229, 10.975], [11.718, 0.939, 6.509], [13.21, 5.597, 4.043], [0.419, 4.551, 13.162], [2.413, 11.203, 7.285], [5.993, 6.05, 8.673], [6.597, 8.524, 1.711], [8.186, 13.027, 7.846], [11.619, 12.978, 2.598]], "Se": [[7.77, 1.544, 8.965], [9.346, 12.561, 1.393], [8.702, 9.908, 6.779], [4.431, 0.622, 10.929], [3.575, 6.51, 9.687], [4.492, 3.484, 7.406], [9.639, 4.82, 12.944], [6.635, 5.912, 0.84], [11.281, 2.749, 9.758], [10.914, 10.817, 3.843], [6.891, 8.233, 9.854], [0.662, 2.653, 7.407], [7.385, 11.962, 10.142], [8.257, 2.876, 2.13], [3.148, 1.085, 0.222], [13.194, 5.507, 6.791], [1.945, 8.792, 12.252], [13.278, 11.793, 0.784], [1.196, 12.773, 8.96], [11.028, 6.995, 4.217], [10.567, 13.204, 11.525], [7.646, 7.581, 3.922], [9.883, 6.439, 8.163], [11.398, 1.9, 0.045]], "Te": [[10.54, 9.69, 10.419], [4.702, 8.332, 6.5], [13.112, 6.628, 0.801], [11.0, 12.72, 8.245], [9.859, 8.574, 0.658], [1.042, 8.631, 8.007], [1.005, 9.229, 3.928], [12.419, 9.537, 7.338], [6.417, 4.316, 10.967], [2.911, 12.527, 3.208], [4.95, 11.183, 13.389], [8.139, 4.31, 5.901], [5.058, 2.532, 3.45], [0.606, 1.361, 11.345], [12.067, 3.021, 3.665], [4.162, 6.148, 4.943], [7.273, 1.199, 13.134], [4.136, 13.7, 6.551], [4.221, 10.466, 9.315], [6.697, 11.373, 3.764], [2.312, 2.843, 3.97], [3.756, 7.952, 2.142], [13.849, 13.179, 5.31], [8.801, 10.154, 12.456], [0.156, 5.537, 10.491], [3.235, 5.047, 13.353], [9.42, 0.375, 4.923]]}}, "run_times": ["a learned potential's quench at 0.5 K/ps in LAMMPS, 4 melts to a run, 4 runs (399 to 401 atoms): 6,137 to 6,217 s each on 4 vCPUs (AMD EPYC).", "a learned potential's quench of 6 small cells in LAMMPS (81 atoms): 215 s on 4 vCPUs (AMD EPYC).", "r²SCAN-D3 relaxation, 6 runs (78 to 81 atoms): 128 to 407 s each on 16 vCPUs (AMD EPYC, Intel Xeon).", "r²SCAN-D3 single point, 6 runs (78 to 81 atoms): 12 to 16 s each on 16 vCPUs (AMD EPYC).", "HSE06 single point, 6 runs (78 to 81 atoms): 32 to 49 s each on 16 vCPUs (AMD EPYC)."]}